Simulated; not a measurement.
{"film": "amorphous In–Ga–Zn oxide (In:Ga:Zn = 2:1:1)", "defect": "one added O", "series": "Added O atoms in amorphous In–Ga–Zn oxide (In:Ga:Zn = 2:1:1), from site to site", "method": "Plane-wave PAW DFT in our DFT code, at the one k-point (¼, ¼, ¼) and at the film's own fixed lattice. r²SCAN found the structures, with the middle of a smooth cutoff at 330 eV in the searches and then at 540 eV. HSE06, DD-PBE0 and HISS are single points at those structures, at 510 eV. DD-PBE0 has 1/ε∞ = 0.267 of exact exchange, by the film's calculated ε∞, and HISS is a double range-separated hybrid. An even number of electrons was relaxed without spin, and then tested for a lower magnetic state in r²SCAN, but in the hybrids only at a peroxide's saddles with a narrow gap. \"HSE06, relaxed\" is no single point, but has each structure converged again in HSE06. At each charge DFT relaxed starting structures about the site. Where a first round of those gave a form of the wanted sort, with an even number of electrons, a learned potential proposed more. The lowest form of that sort was taken, which needn't be the lowest in the cell. Where hops were searched, it then settled, step by step, into any lower minimum that it reaches with its charge kept, either over less than 0.2 eV or, if that minimum is no hop away, by a way no higher than its lowest hop. The film wasn't annealed about it. At −2 the added O is an oxide ion like the rest, and is taken to be the one that is left over when all O are matched to the perfect film's sites by the least movement. At 0 two O are bonded, as a peroxide. The first starts lay within about 3.5 Å of the chosen O, and were followed wherever they relaxed to. The charge −1, which has one hole within 4.2 Å of the added O, was searched from their forms. A single hole counts as trapped if two atoms have at least 0.45 of its spin in r²SCAN, by Hirshfeld's moments. r²SCAN tends to spread a hole, and to distort the film too little about it. It may find none where a hybrid would, and the hybrids' single points may bind one too weakly. That, or a missed form, would make the correlation energy U too low. So a hole was also relaxed in HSE06 directly, with the metals pushed back from one O near the defect, and the spin set there. It began from r²SCAN's lowest minimum, or from the form with no hole, and r²SCAN's starts may include its result. In \"HSE06, relaxed\", levels and comparisons between sites take the lower of the two forms, unless that hole went over 4.2 Å away. Where it's over 0.1 eV the lower, those comparisons leave out the other methods' values that involve this charge, as a film's means always do. They leave out those values in every method where HSE06's hole didn't stay at the defect, and r²SCAN's lies over 0.2 eV above one that spread or went elsewhere. A hop moves the defect by over 1.5 Å, or changes which anions are bonded to each other. It keeps its charge all the way, and in r²SCAN has a barrier back of at least 0.15 eV. Ways on which the charge leaves for a band weren't aimed at, and don't count. An oxide ion often moves by pushing on the next, so any O within 3 Å of it may make that move. But where the spare's own place moves no more than 1.5 Å, it's called a rearrangement, and isn't ranked among the ion's hops. A peroxide's paths were searched without spin, so a lower one on which its two holes part would be missed. A hop's barrier is r²SCAN's highest saddle over the start, with no zero-point energy or correction for images. Where it has several, those within 0.1 eV of that one were tested too, and some lower ones, as where its prefactor is large. So was every saddle at which a peroxide's bond is over 1.6 Å long, or shared with a third O, as the hybrids raise those. Its rate adds the waiting time over any of them that lengthens the wait by a quarter or more in some method. An untested one may still be the slowest. A rate is along that one way, and counts no time in any minimum but the start. A hop's end may fall further. A single hop may be undone, so these aren't the activation energies of diffusion. Climbing-image nudged elastic bands (NEBs) ran towards the likeliest neighbouring minima. A saddle was sought at each hump, and any that converged was relaxed down both sides, until saddles, or NEBs with no hump, joined the two ends, or a few rounds had run. The lowest hops found are given, with each sort of end in turn. Rates are from harmonic transition-state theory with quantum modes and no thermal expansion, times Skodje and Truhlar's tunnelling factor for a parabolic barrier. A prefactor is one saddle's rate divided by exp(−barrier/kT), so it includes the zero-point energy, which the barrier leaves out. Every method's rate has r²SCAN's prefactor, in which any other mode within 15 cm⁻¹ of zero counts as 15. The modes are the whole cell's, at the lower cutoff. Structures and charges are r²SCAN's. A way that was still unjoined after a few rounds of NEBs was dropped, unless those put it under every joined hop, in which case more were run. In, Ga and Zn count as bonded to O, F or N within 2.65, 2.35 and 2.5 Å, and to Cl within 0.35 more. Two anions are bonded within 2.1 Å, or 2.3 with Cl. A metal's count of O leaves out an added O₂. Its bond to O is broken or made if it passes that length by 0.15 Å on both sides.", "film's_making": "The film is modelled by 8 cubic, periodic and stoichiometric cells of 171 atoms, with no surface and no hydrogen of their own. A learned potential cooled each from a melt, at 10 K/ps from 1,900 to 700 K, at no pressure. r²SCAN relaxed the cells to zero pressure, though a cube keeps a shear stress of about 1 GPa, and aged them: it put a vacancy (neutral, and +2) or a proton at each O, or a hydride beside each metal atom, relaxed, undid that and relaxed again, and kept any form that was over 0.04 eV lower with no O–O or metal–metal bond. A wider search can still find lower ones. A sputtered or ALD film isn't made so, and its structure may differ.", "known_errors": "At 14 sites of seven such defects in two compositions, r²SCAN's search was repeated with about twice the starts and paths. Two, of F and Cl in an O's place, found lower starts and hadn't ended. Of the others' 14 lowest barriers, eight stayed within 0.05 eV, and six fell, by 3 to 23%, so a lower hop is often missed. Converged again in cells four times as large, in r²SCAN at the lower cutoff, 13 barriers moved by 0.06 eV (root mean square; 4% of their mean), and one of them by about 20%. Another, which moves 26 atoms, didn't converge there. At the same structures, 94 r²SCAN barriers, none of them O₂'s, differed in VASP by 0.05 eV (root mean square; 4% of their mean), and the oxide ion's by 9%. Against the RPA at the same structures, 131 barriers of F, Cl, N₂ and the oxide ion differed by 8% in r²SCAN, 4% in HSE06, 5% in DD-PBE0 and 14% in HISS (root mean squares, over their mean of 1.3 eV). But 31 of a peroxide were on average 5% under the RPA's in r²SCAN, and 28% over it in HSE06, 33% in DD-PBE0 and 55% in HISS. These defects' prefactors weren't tested, and nor was the harmonic approximation.", "lab_check": "We know of no measured barrier or rate that is surely this defect's, so these values are unchecked.", "cell": {"atoms": "In36 Ga18 Zn18 O99", "side_Å": 13.01, "film's_density_g/cm³": 6.1}, "site": "cell 2, site 152, an O that was chosen at random, apart from its cell's others", "charges": [{"charge": "−2", "start": {"it_is": "an oxide ion", "its_anions": [{"atom": "O", "its_metals_(and_how_many_O_each_has)": "Ga at 1.86 Å (4 O), Ga at 1.93 Å (5 O), In at 2.16 Å (6 O)", "Bader_charge_e": -1.32}]}, "other_charges'_lowest_forms,_with_electrons_at_the_conduction_edge": {"0": {"away_Å": 4.0, "over_this_start,_with_that_move_but_no_barrier_eV": {"r²SCAN": 1.32, "HSE06": 1.57, "DD-PBE0": 2.31, "HISS": 2.35, "HSE06, relaxed": 1.66}}, "−1": {"away_Å": 0.1, "over_this_start,_with_that_move_but_no_barrier_eV": {"r²SCAN": 1.12, "HSE06": 1.48, "DD-PBE0": 1.87, "HISS": 2.06, "HSE06, relaxed": 1.52}}}, "search": "22 relaxations at neighbouring places, 16 NEBs and 19 saddles, some of which may be the same", "hops": [{"hop": "the spare oxide ion moves on", "found_by": "the search from cell 2, site 107, which reached this same start", "the_spare's_place_moves,_whichever_O_takes_it,_by_Å": 3.16, "saddles_on_the_way": 2, "film's_change": {"furthest_move": "O by 2.19 Å", "move_over_0.5_Å": "5 O, 1 Zn and 1 Ga", "bonds_broken": "2 In–O, 2 Ga–O and 2 Zn–O", "bonds_made": "2 In–O, 2 Ga–O and 2 Zn–O"}, "saddle": {"its_unstable_mode_moves_most": "O", "moving_O's_metals": "Ga at 1.97 Å (5 O), In at 2.05 Å (5 O), In at 2.09 Å (6 O)", "atoms_within_3.5_Å_of_the_moving_O_xyz": "O 0.00 0.00 0.00; Ga -0.53 1.80 0.60; In 1.24 -1.45 0.74; In -1.54 -0.80 -1.17; O -2.06 1.30 -0.53; O 0.15 1.28 2.22; O -0.37 -2.63 -0.38; O 2.37 0.35 -1.38; In 0.83 1.63 -2.15; O 0.66 2.83 -0.41; O -0.61 0.26 -2.86; In -0.93 -0.21 3.02; O 2.74 -0.20 1.60; O 2.27 -2.54 -0.71; O -3.06 -1.66 0.26", "imaginary_wavenumber_cm⁻¹": 98}, "end": {"it_is": "an oxide ion", "its_anions": [{"atom": "O", "its_metals_(and_how_many_O_each_has)": "In at 2.13 Å (6 O), Ga at 2.14 Å (5 O), In at 2.14 Å (5 O), In at 2.15 Å (6 O)", "Bader_charge_e": -1.3}]}, "end_over_the_start_eV": {"r²SCAN": 0.7, "HSE06": 0.54, "DD-PBE0": 0.51, "HISS": 0.34, "HSE06, relaxed": 0.53}, "barrier_eV": {"r²SCAN": 1.22, "HSE06": 1.04, "DD-PBE0": 1.02, "HISS": 0.86, "HSE06, relaxed": 1.04}, "barrier's_range_across_methods": {"eV": 0.36, "percent_of_their_mean": 35}, "zero-point_change_eV": 0.06, "other_saddles_that_slow_it": [{"over_r²SCAN's_highest_eV": {"r²SCAN": -0.07, "HSE06": 0.0, "DD-PBE0": 0.01, "HISS": 0.06}, "imaginary_wavenumber_cm⁻¹": 113, "zero-point_change_eV": 0.03, "prefactor_THz": {"100 °C": 2.4, "250 °C": 2.9, "400 °C": 3.1}}], "rates": {"100 °C": {"prefactor_THz": 1.0, "log10_of_the_rate_per_second": {"r²SCAN": -4.5, "HSE06": -2.2, "DD-PBE0": -2.0, "HISS": -0.1, "HSE06, relaxed": -2.1}, "range_in_decades": 4.4}, "250 °C": {"prefactor_THz": 1.4, "log10_of_the_rate_per_second": {"r²SCAN": 0.4, "HSE06": 2.0, "DD-PBE0": 2.1, "HISS": 3.5, "HSE06, relaxed": 2.0}, "range_in_decades": 3.1}, "400 °C": {"prefactor_THz": 1.7, "log10_of_the_rate_per_second": {"r²SCAN": 3.0, "HSE06": 4.2, "DD-PBE0": 4.4, "HISS": 5.4, "HSE06, relaxed": 4.3}, "range_in_decades": 2.4}}, "notes": ["Its rates count the other saddle given too, while the barrier and the prefactor beside them are those of r²SCAN's highest alone. A height over it is from single points at both saddles, as the search left them, with spin tested only at a narrow gap. Relaxed HSE06 takes HSE06's."]}, {"hop": "the spare oxide ion moves on", "the_spare's_place_moves,_whichever_O_takes_it,_by_Å": 3.03, "saddles_on_the_way": 1, "film's_change": {"furthest_move": "O by 1.98 Å", "move_over_0.5_Å": "6 O and 2 Zn", "bonds_broken": "3 In–O and 2 Zn–O", "bonds_made": "2 In–O, 1 Ga–O and 3 Zn–O"}, "saddle": {"its_unstable_mode_moves_most": "O", "moving_O's_metals": "Zn at 1.93 Å (4 O), In at 2.07 Å (6 O), In at 2.07 Å (5 O)", "atoms_within_3.5_Å_of_the_moving_O_xyz": "O 0.00 0.00 0.00; Zn -0.74 -0.76 -1.62; In 0.07 2.00 0.53; In 0.92 -1.28 1.35; In 2.28 0.80 -1.34; O 2.71 -0.51 0.24; O 0.70 1.97 -1.88; O -0.56 -0.91 2.75; O -0.82 -2.62 -1.29; O -2.10 0.60 -2.14; In -2.12 0.46 2.33; O 1.82 1.83 1.94; O -1.95 2.61 -0.12; O -0.93 2.23 2.42; O -3.37 0.31 0.63", "imaginary_wavenumber_cm⁻¹": 76}, "end": {"it_is": "an oxide ion", "its_anions": [{"atom": "O", "its_metals_(and_how_many_O_each_has)": "In at 2.10 Å (6 O), In at 2.16 Å (6 O), Ga at 2.18 Å (5 O), In at 2.26 Å (6 O)", "Bader_charge_e": -1.3}]}, "end_over_the_start_eV": {"r²SCAN": 0.88, "HSE06": 0.8, "DD-PBE0": 0.79, "HISS": 0.75, "HSE06, relaxed": 0.78}, "barrier_eV": {"r²SCAN": 1.28, "HSE06": 1.19, "DD-PBE0": 1.19, "HISS": 1.15, "HSE06, relaxed": 1.17}, "barrier's_range_across_methods": {"eV": 0.13, "percent_of_their_mean": 11}, "zero-point_change_eV": 0.0, "rates": {"100 °C": {"prefactor_THz": 22.0, "log10_of_the_rate_per_second": {"r²SCAN": -4.0, "HSE06": -2.7, "DD-PBE0": -2.7, "HISS": -2.2, "HSE06, relaxed": -2.5}, "range_in_decades": 1.8}, "250 °C": {"prefactor_THz": 25.0, "log10_of_the_rate_per_second": {"r²SCAN": 1.0, "HSE06": 1.9, "DD-PBE0": 2.0, "HISS": 2.3, "HSE06, relaxed": 2.1}, "range_in_decades": 1.3}, "400 °C": {"prefactor_THz": 27.0, "log10_of_the_rate_per_second": {"r²SCAN": 3.8, "HSE06": 4.5, "DD-PBE0": 4.5, "HISS": 4.8, "HSE06, relaxed": 4.7}, "range_in_decades": 1.0}}}, {"hop": "the spare oxide ion moves on", "the_spare's_place_moves,_whichever_O_takes_it,_by_Å": 4.95, "saddles_on_the_way": 3, "film's_change": {"furthest_move": "O by 2.68 Å", "move_over_0.5_Å": "6 O and 3 Ga", "bonds_broken": "4 In–O and 2 Ga–O", "bonds_made": "3 In–O, 2 Ga–O and 1 Zn–O"}, "saddle": {"its_unstable_mode_moves_most": "O", "moving_O's_metals": "Ga at 1.83 Å (5 O), Ga at 1.83 Å (4 O)", "atoms_within_3.5_Å_of_the_moving_O_xyz": "O 0.00 0.00 0.00; Ga 0.17 -1.66 0.75; Ga 1.38 1.20 0.01; O 1.36 -0.79 2.17; O 1.62 1.22 -1.80; O -1.76 0.40 2.15; O 0.59 2.58 0.99; O 1.63 -2.35 -0.38; O -1.20 -2.61 -0.25; In 0.14 0.83 2.82; In 2.03 -0.88 -2.01; In -2.78 1.45 0.72; O 3.10 0.98 0.81; O -1.92 2.70 -0.87", "imaginary_wavenumber_cm⁻¹": 94}, "end": {"it_is": "an oxide ion", "its_anions": [{"atom": "O", "its_metals_(and_how_many_O_each_has)": "Ga at 1.84 Å (4 O), Zn at 2.01 Å (4 O), In at 2.27 Å (6 O)", "Bader_charge_e": -1.3}]}, "end_over_the_start_eV": {"r²SCAN": 0.42, "HSE06": 0.47, "DD-PBE0": 0.48, "HISS": 0.57, "HSE06, relaxed": 0.47}, "barrier_eV": {"r²SCAN": 1.3, "HSE06": 1.4, "DD-PBE0": 1.41, "HISS": 1.54, "HSE06, relaxed": 1.41}, "barrier's_range_across_methods": {"eV": 0.24, "percent_of_their_mean": 17}, "zero-point_change_eV": -0.05, "rates": {"100 °C": {"prefactor_THz": 74.0, "log10_of_the_rate_per_second": {"r²SCAN": -3.7, "HSE06": -5.0, "DD-PBE0": -5.2, "HISS": -6.9, "HSE06, relaxed": -5.1}, "range_in_decades": 3.2}, "250 °C": {"prefactor_THz": 67.0, "log10_of_the_rate_per_second": {"r²SCAN": 1.3, "HSE06": 0.4, "DD-PBE0": 0.2, "HISS": -1.0, "HSE06, relaxed": 0.3}, "range_in_decades": 2.3}, "400 °C": {"prefactor_THz": 64.0, "log10_of_the_rate_per_second": {"r²SCAN": 4.1, "HSE06": 3.4, "DD-PBE0": 3.2, "HISS": 2.3, "HSE06, relaxed": 3.3}, "range_in_decades": 1.8}}}], "barriers_of_the_other_hops_that_were_found,_in_r²SCAN_at_the_lower_cutoff_eV": [1.65], "notes": ["r²SCAN's search also met a minimum 0.50 eV under the start, with the defect 5.2 Å away and 12 of the atoms moved by over 0.5 Å.", "In r²SCAN, another charge's lowest form lies under the top of every hop that was found, so it may sooner change its charge. Doing so in place may take more."]}, {"charge": "0", "start": {"it_is": "a peroxide ion", "bonds": ["O–O at 1.469 Å"], "its_anions": [{"atom": "O", "its_metals_(and_how_many_O_each_has)": "In at 2.18 Å (6 O), Ga at 2.19 Å (5 O), In at 2.24 Å (6 O)", "Bader_charge_e": -0.75}, {"atom": "O", "its_metals_(and_how_many_O_each_has)": "In at 2.11 Å (5 O)", "Bader_charge_e": -0.65}]}, "other_charges'_lowest_forms,_with_electrons_at_the_conduction_edge": {"−1": {"away_Å": 4.0, "over_this_start,_with_that_move_but_no_barrier_eV": {"r²SCAN": -0.2, "HSE06": -0.09, "DD-PBE0": -0.44, "HISS": -0.29, "HSE06, relaxed": -0.14}}, "−2": {"away_Å": 4.0, "over_this_start,_with_that_move_but_no_barrier_eV": {"r²SCAN": -1.32, "HSE06": -1.57, "DD-PBE0": -2.31, "HISS": -2.35, "HSE06, relaxed": -1.66}}}, "search": "36 relaxations at neighbouring places, 18 NEBs and 23 saddles, some of which may be the same", "hops": [{"hop": "the O–O bond passes to another pair of O", "saddles_on_the_way": 1, "film's_change": {"furthest_move": "O by 1.01 Å", "move_over_0.5_Å": "1 O and 1 In", "bonds_made": "2 In–O"}, "saddle": {"its_unstable_mode_moves_most": "O", "bonds": ["O–O at 1.848 Å", "O–O at 1.987 Å"], "its_anions": [{"atom": "O", "its_metals_(and_how_many_O_each_has)": "Ga at 1.96 Å (5 O), In at 2.19 Å (7 O), In at 2.28 Å (6 O), In at 2.57 Å (7 O)", "Bader_charge_e": -1.03}, {"atom": "O", "its_metals_(and_how_many_O_each_has)": "Ga at 1.98 Å (4 O), In at 2.21 Å (5 O), In at 2.24 Å (6 O), In at 2.35 Å (6 O)", "Bader_charge_e": -1.12}, {"atom": "O", "its_metals_(and_how_many_O_each_has)": "In at 2.18 Å (6 O), In at 2.52 Å (7 O), In at 2.56 Å (6 O)", "Bader_charge_e": -0.63}], "moving_O's_metals": "In at 2.18 Å (6 O), In at 2.52 Å (7 O), In at 2.56 Å (6 O)", "atoms_within_3.5_Å_of_the_moving_O_xyz": "O 0.00 0.00 0.00; O 1.76 0.43 0.36; O -1.87 -0.66 -0.02; In -1.07 0.69 -1.77; In 1.65 -1.71 0.84; In 0.63 1.10 2.22; O 0.28 -0.96 2.40; Ga 2.13 1.59 -1.17; O 0.03 2.82 1.14; O 0.64 2.17 -2.05; In -1.51 -2.24 1.53; O 1.86 -2.17 -1.36; O -2.27 1.51 1.68; O 0.15 -3.19 0.44; Ga -1.68 2.85 0.48; O -2.12 2.43 -1.22; Ga -3.31 0.11 1.10", "imaginary_wavenumber_cm⁻¹": 330}, "end": {"it_is": "a peroxide ion", "bonds": ["O–O at 1.530 Å"], "its_anions": [{"atom": "O", "its_metals_(and_how_many_O_each_has)": "Ga at 1.98 Å (5 O), In at 2.29 Å (7 O), In at 2.37 Å (6 O)", "Bader_charge_e": -0.83}, {"atom": "O", "its_metals_(and_how_many_O_each_has)": "In at 2.20 Å (6 O), In at 2.38 Å (7 O), In at 2.59 Å (6 O)", "Bader_charge_e": -0.67}]}, "end_over_the_start_eV": {"r²SCAN": 0.95, "HSE06": 0.97, "DD-PBE0": 0.98, "HISS": 1.01}, "barrier_eV": {"r²SCAN": 1.18, "HSE06": 1.52, "DD-PBE0": 1.56, "HISS": 1.82, "HSE06, relaxed": 1.51}, "barrier's_range_across_methods": {"eV": 0.64, "percent_of_their_mean": 42}, "zero-point_change_eV": -0.05, "rates": {"100 °C": {"prefactor_THz": 15.0, "log10_of_the_rate_per_second": {"r²SCAN": -2.7, "HSE06": -7.3, "DD-PBE0": -7.9, "HISS": -11.4, "HSE06, relaxed": -7.3}, "range_in_decades": 8.6}, "250 °C": {"prefactor_THz": 12.0, "log10_of_the_rate_per_second": {"r²SCAN": 1.7, "HSE06": -1.5, "DD-PBE0": -1.9, "HISS": -4.4, "HSE06, relaxed": -1.5}, "range_in_decades": 6.2}, "400 °C": {"prefactor_THz": 11.0, "log10_of_the_rate_per_second": {"r²SCAN": 4.2, "HSE06": 1.7, "DD-PBE0": 1.4, "HISS": -0.6, "HSE06, relaxed": 1.7}, "range_in_decades": 4.8}}, "notes": ["At the end, relaxing in HSE06 led to another structure, with a move of 0.7 Å, so that has no value."]}], "barriers_of_the_other_hops_that_were_found,_in_r²SCAN_at_the_lower_cutoff_eV": [1.32, 1.57, 1.61, 1.92, 2.18, 2.25, 2.34], "notes": ["In r²SCAN, HSE06, DD-PBE0, HISS and relaxed HSE06, another charge's lowest form lies under the top of every hop that was found, so it may sooner change its charge in a film that has free electrons. Doing so in place may take more."]}], "note_on_the_runs": "A run of rough relaxations has up to four, with the time of all and the steps of the longest.", "run_times": ["rough r²SCAN relaxations of a search, in our DFT code, 21 runs (172 atoms): 398 to 1,607 s each on 4 vCPUs (AMD EPYC, Intel Xeon).", "rough r²SCAN bands, with their saddles and descents, in our DFT code, 51 runs (172 atoms): 148 to 7,630 s each on 4 vCPUs (AMD EPYC, Intel Xeon).", "r²SCAN saddle search and single point, in our DFT code, 5 runs (172 atoms): 329 to 858 s each on 8 vCPUs (AMD EPYC, Intel Xeon).", "single points in HSE06, DD-PBE0, HISS, with the search for lower states, in our DFT code, 10 runs (172 atoms): 39 to 56 s each on one H100.", "HSE06 saddle search and single point, in our DFT code, 5 runs (172 atoms): 32 to 44 s each on one H100.", "r²SCAN relaxation and single point, in our DFT code, 5 runs (172 atoms): 224 to 624 s each on 8 vCPUs (AMD EPYC, Intel Xeon).", "HSE06 relaxation and single point, in our DFT code, 5 runs (172 atoms): 23 to 35 s each on one H100.", "the whole cell's rough r²SCAN force constants, by finite differences, in our DFT code, 9 runs (172 atoms): 180 to 255 s each on one H100.", "single points in r²SCAN, HSE06, DD-PBE0, HISS, with the search for lower states, in our DFT code, 2 runs (172 atoms): 45 to 49 s each on one H100."]}